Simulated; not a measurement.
{"material": "amorphous Si₄₂Al₃₈Y₂₀ oxide", "family": "silicate, aluminate and oxynitride glasses", "design": {"Al": 38, "Mg": 0, "Sr": 0, "La": 0, "Y": 20, "Sc": 0, "Ta": 0, "Ti": 0, "nitrogen": 0}, "nominal_atomic_percent": {"Si": 15.5, "Al": 14.02, "Y": 7.38, "O": 63.1}, "method": "One small cell of this glass, which a learned potential quenched from the melt. r²SCAN in the DFT code relaxed the atoms without spin, in a cell whose volume the potential had set, and HSE06 was run on the result. A gap lies between a cell's highest filled and lowest empty levels at Γ, so tail and defect states count. The formation energy is from the elements' crystals and O₂ and N₂ molecules, with no correction. The quench is many orders of magnitude faster than any real melt's, and the glass has no hydrogen or pores, so a deposited film may be denser or lighter. This composition may crystallise or unmix when it is really melted.", "check_against_measurements": "None of these values has been checked against measurements.", "atoms_in_the_cell": {"Al": 10, "O": 48, "Si": 12, "Y": 6}, "shows_crystalline_order": false, "formation_energy_ev_per_atom": -3.168, "r2scan_gap_ev": 4.543, "hse06_gap_ev": 5.635, "relaxation": {"converged": true, "steps": 8, "energy_change_ev": -0.122, "largest_force_left_ev_per_angstrom": 0.024}, "structure_from_the_learned_potential": {"cubic_cell_side_angstrom": 10.083, "positions_angstrom": {"Al": [[6.196, 5.057, 5.881], [1.056, 9.718, 8.484], [6.034, 9.187, 6.842], [2.116, 2.964, 1.302], [1.427, 8.422, 5.723], [3.732, 4.8, 7.458], [6.045, 7.586, 3.857], [9.408, 6.048, 5.51], [8.397, 8.841, 4.874], [1.186, 2.577, 8.06]], "O": [[6.86, 9.07, 8.306], [2.32, 3.031, 4.744], [5.386, 6.161, 4.693], [2.513, 7.538, 4.724], [8.078, 9.159, 0.568], [4.702, 1.821, 0.453], [9.463, 9.338, 8.343], [4.708, 1.601, 4.14], [4.556, 4.219, 6.05], [9.792, 7.835, 5.386], [7.863, 5.657, 4.651], [2.412, 2.737, 9.598], [4.642, 2.21, 7.913], [1.776, 10.062, 5.194], [9.822, 10.052, 2.303], [8.237, 7.067, 9.171], [7.924, 8.382, 3.192], [7.2, 2.062, 8.643], [8.283, 2.675, 0.907], [9.816, 2.645, 8.93], [8.45, 4.958, 2.204], [3.785, 7.577, 9.496], [0.594, 3.658, 1.666], [6.074, 0.859, 6.41], [6.56, 5.893, 7.382], [1.355, 9.738, 0.099], [0.301, 2.71, 6.257], [0.771, 5.181, 5.092], [8.941, 2.717, 3.449], [3.486, 6.444, 7.212], [6.276, 6.386, 2.373], [1.87, 1.002, 7.72], [6.839, 3.288, 6.302], [8.677, 0.445, 4.941], [7.903, 4.516, 9.199], [3.494, 3.956, 1.747], [1.862, 8.385, 7.535], [3.35, 6.442, 2.525], [6.962, 0.553, 2.483], [4.637, 8.592, 3.293], [2.12, 3.989, 7.262], [9.167, 5.656, 7.157], [4.298, 9.023, 7.111], [4.335, 4.369, 9.127], [6.263, 3.928, 3.479], [2.204, 8.87, 2.408], [2.011, 1.318, 2.106], [6.732, 8.442, 5.393]], "Si": [[3.132, 7.837, 3.291], [8.171, 9.606, 2.092], [3.444, 7.85, 7.938], [7.962, 5.797, 8.199], [7.179, 5.241, 3.155], [1.289, 9.975, 1.648], [9.135, 3.494, 2.037], [8.198, 8.698, 9.083], [8.339, 2.976, 9.394], [6.253, 2.187, 7.362], [1.339, 3.857, 5.771], [4.069, 2.739, 9.411]], "Y": [[3.518, 1.09, 6.01], [4.009, 4.463, 3.855], [4.67, 0.666, 2.27], [4.437, 5.949, 0.755], [0.429, 1.452, 4.34], [7.014, 1.914, 4.377]]}}, "structure_relaxed_by_dft": {"cubic_cell_side_angstrom": 10.083, "positions_angstrom": {"Al": [[6.124, 5.038, 5.92], [1.032, 9.715, 8.487], [6.041, 9.176, 6.877], [2.103, 3.008, 1.289], [1.44, 8.435, 5.714], [3.686, 4.791, 7.453], [6.073, 7.56, 3.924], [9.428, 6.042, 5.488], [8.42, 8.841, 4.893], [1.17, 2.56, 8.061]], "O": [[6.827, 9.051, 8.366], [2.33, 3.032, 4.76], [5.338, 6.194, 4.78], [2.519, 7.566, 4.689], [8.127, 9.136, 0.581], [4.719, 1.88, 0.484], [9.445, 9.308, 8.319], [4.73, 1.533, 4.087], [4.498, 4.2, 6.047], [9.819, 7.834, 5.386], [7.885, 5.707, 4.607], [2.417, 2.722, 9.596], [4.637, 2.203, 7.926], [1.795, 10.076, 5.181], [9.861, 10.03, 2.349], [8.237, 7.035, 9.169], [7.947, 8.376, 3.215], [7.196, 2.021, 8.644], [8.266, 2.64, 0.897], [9.806, 2.585, 8.934], [8.404, 4.937, 2.134], [3.798, 7.604, 9.482], [0.564, 3.668, 1.638], [6.066, 0.846, 6.414], [6.56, 5.881, 7.392], [1.333, 9.742, 0.104], [0.28, 2.702, 6.243], [0.799, 5.167, 5.073], [8.913, 2.727, 3.431], [3.458, 6.439, 7.198], [6.256, 6.385, 2.424], [1.853, 0.99, 7.707], [6.803, 3.28, 6.316], [8.681, 0.45, 4.959], [7.911, 4.479, 9.167], [3.457, 4.029, 1.74], [1.859, 8.39, 7.529], [3.375, 6.491, 2.514], [7.0, 0.539, 2.485], [4.7, 8.6, 3.337], [2.084, 3.979, 7.273], [9.17, 5.645, 7.13], [4.297, 9.002, 7.089], [4.318, 4.383, 9.117], [6.245, 3.963, 3.545], [2.354, 8.984, 2.383], [1.987, 1.373, 2.094], [6.773, 8.434, 5.439]], "Si": [[3.186, 7.889, 3.284], [8.21, 9.579, 2.108], [3.43, 7.846, 7.922], [7.972, 5.773, 8.185], [7.196, 5.237, 3.147], [1.312, 10.016, 1.647], [9.111, 3.482, 2.009], [8.194, 8.659, 9.097], [8.333, 2.937, 9.387], [6.242, 2.17, 7.372], [1.324, 3.839, 5.778], [4.071, 2.751, 9.42]], "Y": [[3.522, 1.11, 5.975], [3.972, 4.573, 3.854], [4.718, 0.602, 2.223], [4.436, 5.969, 0.727], [0.411, 1.459, 4.326], [7.001, 1.918, 4.376]]}}, "run_times": ["a learned potential's quench at 7 K/ps in LAMMPS, 4 melts to a run, 4 runs (401 atoms): 3,963 to 4,895 s each on 4 vCPUs (AMD EPYC).", "a learned potential's quench of 6 small cells in LAMMPS (81 atoms): 227 s on 4 vCPUs (AMD EPYC).", "r²SCAN relaxation, 6 runs (76 to 81 atoms): 28 to 68 s each on 16 vCPUs (AMD EPYC, Intel Xeon).", "r²SCAN single point, 6 runs (76 to 81 atoms): 9 to 11 s each on 16 vCPUs (AMD EPYC).", "HSE06 single point, 6 runs (76 to 81 atoms): 15 to 58 s each on 16 vCPUs (AMD EPYC, Intel Xeon)."]}